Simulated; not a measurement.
{"formula": "Na2Ba4Tc2O11", "space_group": "Amm2", "property": "Bader charges", "method": {"name": "r²SCAN, with Bader's analysis of the density", "program": "our DFT code", "known_error": "In our tests on over 100 crystals, our DFT code's and VASP's mean charges of an element differed by 0.01 e in the median, and by about 0.3 e at most, in perchlorates, where our DFT code's match a calculation with all the electrons."}, "notes": ["Sites are numbered by element in the order of the structure's list, and are given only where an element's atoms differ by 0.05 e or more.", "A Bader charge is not an oxidation state: in a salt it's usually smaller, and in an alloy it also counts how the atoms share the space.", "Our own script averages the atoms' charges, and gives any maximum of the density on a bond between two like atoms of a non-metal or metalloid to those atoms.", "The remaining notes are on the crystal's structure and ground state.", "r²SCAN can choose the wrong magnetic order, or give one to a crystal that really has none."], "caution": "The crystal's structure or ground state is in some doubt; see the notes after the results.", "values": {"mean_charges_e": {"Na": 0.87, "Ba": 1.6, "Tc": 2.46, "O": -1.19}, "charges_of_unlike_sites_e": {"Tc1": 2.5, "Tc2": 2.41, "O1": -1.27, "O2": -1.21, "O3": -1.04, "O4": -1.27, "O5": -1.2, "O6": -1.16, "O7": -1.14}, "mean_basin_volumes_Å3": {"Na": 8.1, "Ba": 23.6, "Tc": 9.6, "O": 14.7}}, "structure": {"cell": {"a": 8.566, "b": 8.13, "c": 8.374}, "sites": [["Na", "2a", 0, 0, 0], ["Na", "2b", 0.5, 0, 0.4747], ["Ba", "8f", 0.2228, 0.2478, 0.2541], ["Tc", "2a", 0, 0, 0.5047], ["Tc", "2b", 0.5, 0, 0.9983], ["O", "2a", 0, 0, 0.2694], ["O", "2a", 0, 0, 0.7326], ["O", "2b", 0.5, 0, 0.2077], ["O", "4c", 0.2311, 0, 0.5074], ["O", "4c", 0.2775, 0, 0.979], ["O", "4d", 0, 0.2277, 0.4979], ["O", "4e", 0.5, 0.1994, 0.8948]], "relaxed_in": "r²SCAN", "starting_structure": "a guess, made by putting other elements into another crystal's structure, and relaxing or resizing it with learned potentials"}, "ground_state": {"method": "r²SCAN", "program": "our DFT code", "energy_above_hull_meV_per_atom": 0, "magnetic_order": "ferromagnetic", "kind_of_order_is_decided_in_this_method": false}, "notes_on_the_results": {"notes": ["The remaining notes are on the crystal's structure and ground state.", "The magnetic order is undecided, since the lowest states are too close to rank with confidence.", "The gap depends on the order: in r²SCAN and on the same k-points, another state, with opposed spins and no net moment, has a gap that is 0.26 eV wider.", "Without a U, the gap in r²SCAN of a compound with moments on an open d shell can be several times too narrow."]}, "run_times": {"this_property": ["Our DFT code, r²SCAN single point with Bader charges (19 atoms, 192 k-points, spin-polarised): 75 s on 16 vCPUs (Intel Xeon)."]}}